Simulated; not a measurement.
{"formula": "Fr6At2Br3", "space_group": "C2/m", "property": "orbital make-up of the electronic states", "method": {"name": "r²SCAN+rVV10, with Löwdin's projections of the states", "program": "our DFT code", "known_error": "In our tests on 61 crystals, our DFT code and VASP agreed within 0.05 eV on a centre and 1 point on a share nine times in ten, but another choice of orbitals often changes a share by 10 to 60% of itself, and typically moves a centre by 0.1 eV, or by 0.3 for an early metal's d and 0.7 for a metal's p."}, "notes": ["Our DFT code projects the states on free atoms' orbitals, made orthogonal by Löwdin's method, and our own script averages over energy, so counts and shares are approximate.", "A shell's centre is the mean energy of the middle 80% of its filled states, over all its element's atoms, and its marks are the means around their 10% and 90% points. Its count includes its share of the bonds, so a formally empty shell has one too.", "Energies are from the Fermi level, and states are counted down to −17 eV. A shell may have gaps between its marks, so its centre is a mean and needn't be a level. Weight in a distant band can pull a mark far out, and the centre too.", "Densities of states are of both spins, and are converged to about 5%, except beside narrow peaks and in dips. Those at the Fermi level are averaged over about 0.1 eV, so beside a steep edge they take in its tail.", "The empty d shell of Fr isn't projected on, though those of Ca, Sr and Ba are. So the other atoms' figures take in part of that weight, and can read up to about a fifth higher than they would beside one of those three.", "These states are calculated without spin–orbit coupling, which would split At 6p and Br 4p.", "The remaining notes are on the crystal's structure and ground state.", "Nearly all the compounds of At and Fr from which the hull is built are copies of like elements' compounds, so a missing competing phase is likelier than usual.", "Spin–orbit coupling, left out unless a result names it, is strong in At. In our r²SCAN tests it raised four astatides' formation energies by 0.2 eV per At atom, lowered KAtF₄'s by as much, and narrowed the astatides' gaps by up to 0.9 eV."], "caution": "Some of these results are doubtful; see the notes after them.", "structure": {"cell": {"a": 9.341, "b": 16.161, "c": 9.352, "beta": 109.59}, "sites": [["Fr", "4i", 0.2662, 0, 0.2735], ["Fr", "8j", 0.249, 0.1621, 0.7313], ["At", "4g", 0, 0.1652, 0], ["Br", "2c", 0, 0, 0.5], ["Br", "4h", 0, 0.3284, 0.5]], "relaxed_in": "r²SCAN+rVV10", "starting_structure": "a guess, made by putting other elements into another crystal's structure, with its cell estimated from like compounds, by learned potentials and a fit to DFT's volumes"}, "values": {"filled_shells": {"At 6p": {"electrons_per_atom": 5.7, "centre_eV": -3.74, "lower_mark_eV": -4.1, "upper_mark_eV": -3.6}, "Br 4p": {"electrons_per_atom": 5.8, "centre_eV": -4.54, "lower_mark_eV": -4.7, "upper_mark_eV": -4.4}}, "states_at_the_fermi_level_per_eV_per_atom": 0.19, "mean_states_per_eV_per_atom_in_ranges_from_the_fermi_level": {"−1.5 to 0 eV": 0.06, "−0.3 to 0 eV": 0.25, "0 to 0.3 eV": 0.069, "0 to 1.5 eV": 0.3}, "shares_at_the_fermi_level_percent": {"At 6p": 3, "Br 4p": 3, "the rest": 94}, "states_at_the_fermi_level_per_eV_per_atom_of_its_element": {"At 6p": 0.032, "Br 4p": 0.018}}, "ground_state": {"method": "r²SCAN+rVV10", "program": "our DFT code", "energy_above_hull_meV_per_atom": 76, "magnetic_order": "ferromagnetic", "kind_of_order_is_decided_in_this_method": false}, "notes_on_the_results": {"notes": ["Within 1.5 eV of the Fermi level the density of states, per eV and atom and averaged over about 0.1 eV, is highest (1.02) at the upper end of that range. Unaveraged, it is under 0.002, as in a gap or a very light band, from about −3.56 to −0.71 eV.", "The rest of the states lies in shells that aren't named, such as most elements' outer s, or in no orbital, as between the atoms. At the Fermi level it is so large that the named shells are a poor description. Most metals' empty p shells aren't projected on, so their neighbours' counts and shares take in part of that weight.", "The remaining notes are on the crystal's structure and ground state.", "The magnetic order is undecided, since no order with opposed spins was tried. DFT often gives a metal weak moments that the real one lacks, so this one's may not be real."]}, "run_times": {"this_property": ["Our DFT code, r²SCAN+rVV10 single point with density of states (11 atoms, 100 k-points, 648-point k-mesh for the density of states, spin-polarised): 5.7 min on 16 vCPUs (Intel Xeon)."]}}